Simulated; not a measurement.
{"material": "Fm-3m K₂Se(110) on I4/mmm Bi₂O₂Se(103)", "family": "junctions of semiconductors and insulators", "design": {"substrate": "Bi2O2Se", "film": "K2Se", "fit": 1}, "method": "One abrupt interface between two stoichiometric slabs in vacuum, at 0 K, with the film strained to the substrate. Indices are on the axes of each space group's standard setting. Each crystal was relaxed beforehand in r²SCAN+rVV10 in VASP. The learned potential PET-MAD ranked its faces and endings, and with D3 chose the arrangement, and but for magnetic metals and some other magnets set the film's thinning and inner displacements and each slab's far face, which DFT holds as they are. r²SCAN+rVV10 in our DFT code (PAW, 480 eV, dipole correction) relaxed up to 6 Å on each side of the interface, and the same atoms of each slab alone, for up to three pairs of endings. The values are those of the pair with the highest work of separation less the cost of its two cuts, which is the potential's less what the bare slabs gain in DFT. Band edges are those of the unstrained bulk crystals in HSE06, plus any spin–orbit shift, lined up by the atoms' potentials in each slab's middle, and followed to the interface along any field there. The spin–orbit shifts of Bi₂O₂Se are HSE06's own, on that build. They're how far the whole zone's edges move, against the mean potential, when the coupling is turned on. The spin–orbit shifts of K₂Se are from r²SCAN in VASP.", "check_against_measurements": {"summary": "The valence offsets were compared with published measurements on 103 pairs, whatever face was measured, and the conduction offsets on 40, many of them derived from measured gaps. They were 0.91 and 0.93 eV off (root mean square). Half of the valence offsets were within 0.38 eV, but 19 missed by over 1 eV, and the worst by 3.9 eV. Sorted afterwards, those with a face that is said to be made neutral by a partly filled plane, or with a warning of a field, did no better than predicting no change, and those with a gap of over 6 eV were about 1.2 eV off. The work and the dipole are unchecked. About a fifth of the library was added after this comparison: most of its magnets, ordered alloys and semimetals, every crystal of over 24 atoms, and those with Pr, Nd or a noble gas.", "properties": {"valence offset": {"bar": "missed, with a mean error in a change of 0.92 eV, against a bar of 0.35 and 1.76 for predicting no change", "least_change_taken_as_resolved": "0.95 eV"}, "conduction offset": {"bar": "missed, with a mean error in a change of 0.70 eV, against a bar of 0.35 and 1.42 for predicting no change", "least_change_taken_as_resolved": "0.95 eV"}}}, "known_limit": "Our DFT code often warns that a k-mesh, which is shifted off Γ, lacks the crystal's symmetry. For 107 bulk crystals with that warning, the HSE06 gaps were within 0.1 eV of VASP's. Its effect on the slabs is untested.", "warnings": ["Nothing tests how far the two crystals would react in time, or whether this interface could be grown. Other faces, endings or oxygen contents can give very different values."], "caution": "Some of these results are doubtful; see the notes after them.", "substrate": {"formula": "Bi2O2Se", "space_group": "I4/mmm", "lattice_lengths_A": [3.884, 3.884, 12.224], "face": "(103)", "cells_in_the_ending": 1, "outer_planes_before_relaxing": "O, BiSe at 0.6 Å, Bi at 0.9 Å, O at 1.4 Å", "on_the_relaxed_bare_face": "each element's outermost atom lies at a depth of 0.0 Å for O, 0.6 Å for Bi and 0.8 Å for Se", "hse06_gap_eV": 0.86, "r2scan_rvv10_gap_without_spin_orbit_coupling_eV": 0.85, "spin_orbit_coupling_included": true, "bare_ionisation_energy_eV": 5.49, "bare_electron_affinity_eV": 4.63}, "film": {"formula": "K2Se", "space_group": "Fm-3m", "lattice_lengths_A": [7.636, 7.636, 7.636], "face": "(110)", "cells_in_the_ending": 1, "outer_planes_before_relaxing": "K₂Se, K₂Se at 2.7 Å", "on_the_relaxed_bare_face": "each element's outermost atom lies at a depth of 0.0 Å for K and 0.1 Å for Se", "note": "The lattice lengths are the unstrained crystal's, and the bare levels the strained film's.", "hse06_gap_eV": 2.96, "r2scan_rvv10_gap_without_spin_orbit_coupling_eV": 2.48, "spin_orbit_coupling_included": true, "bare_ionisation_energy_eV": 4.64, "bare_electron_affinity_eV": 1.68}, "fit": "3 cells of K₂Se(110) on 4 of Bi₂O₂Se(103), with [001] along [010], in 131.2 Å² and 223 atoms; the film is strained by +4.3% and +1.7% in the plane and −2.3% along its normal", "values": {"valence_offset_eV": -0.62, "conduction_offset_eV": 1.49, "work_of_separation_J_per_m2": 0.61, "shortest_distance_across_A": 2.59, "interface_dipole_eV": -1.47, "alignment": "straddling (type I), with the lower conduction edge in Bi₂O₂Se and the higher valence edge in Bi₂O₂Se"}, "standard_errors": {}, "definitions": {"valence_offset_eV": "The film's valence edge less the substrate's.", "conduction_offset_eV": "The film's conduction edge less the substrate's.", "work_of_separation_J_per_m2": "The energy to part the interface into two relaxed slabs, with the film still strained.", "shortest_distance_across_A": "The shortest distance between an atom of the substrate and one of the film.", "interface_dipole_eV": "How far joining raises the film's levels against the substrate's, from where a common vacuum level puts them."}, "search": ["the learned potential PET-MAD, with D3's dispersion, relaxed 32 placings, and has a work of separation of 0.65 J/m² for this one", "Bi₂O₂Se ends, before relaxing and in one cell of its face, in O, BiSe at 0.6 Å, Bi at 0.9 Å, O at 1.4 Å", "K₂Se ends, before relaxing and in one cell of its face, in K₂Se, K₂Se at 2.7 Å"], "other_endings": [], "bonding": "shortest distance across 2.59 Å (K–O, the film's atom first); contacts within 1.17 times their covalent radii and 0.7 Å of both atoms' shortest: K–O 3.8 per nm² at 2.59–2.81 Å, Se–Bi 2.3 per nm² at 2.77–3.01 Å, K–Se 3.0 per nm² at 3.21–3.64 Å, K–Bi 1.5 per nm² at 3.57–3.60 Å", "structure": {"cell_A": [[-7.769, 0.0, 0.0], [0.0, -16.889, 0.0], [0.0, 0.0, 53.76]], "symbols": "O Bi Se Bi O O Bi Se Bi O O Bi Se Bi O O Bi Se Bi O O Bi Se Bi O O Bi Se Bi O O Bi Se Bi O O Bi Se Bi O O Bi Se Bi O O Bi Se Bi O O Bi Se Bi O O Bi Se Bi O O Bi Se Bi O O Bi Se Bi O O Bi Se Bi O O Bi Se Bi O O Bi Se Bi O O Bi Se Bi O O Bi Se Bi O O Bi Se Bi O O Bi Se Bi O O Bi Se Bi O O Bi Se Bi O O Bi Se Bi O O Bi Se Bi O O Bi Se Bi O O Bi Se Bi O O Bi Se Bi O O Bi Se Bi O O Bi Se Bi O O Bi Se Bi O O Bi Se Bi O K K Se K K Se K K Se K K Se K K Se K K Se K K Se K K Se K K Se K K Se K K Se K K Se K K Se K K Se K K Se K K Se K K Se K K Se K K Se K K Se K K Se", "substrate_atoms": 160, "positions_from_the_learned_potential_A": [[-3.91, -1.76, 7.42], [-3.91, -4.0, 7.95], [-5.84, -6.45, 8.21], [-5.91, -0.92, 8.25], [-5.85, -3.07, 8.76], [-3.89, -4.31, 10.14], [-3.89, -6.6, 10.55], [-3.86, -0.81, 10.78], [-5.84, -3.46, 11.1], [-5.83, -5.65, 11.56], [-3.88, -7.04, 12.93], [-5.83, -0.85, 13.46], [-3.88, -3.49, 13.63], [-5.83, -6.13, 13.8], [-5.83, -8.38, 14.33], [-5.83, -1.27, 15.74], [-5.83, -3.53, 16.27], [-3.88, -6.17, 16.44], [-3.88, -0.36, 16.61], [-3.88, -2.62, 17.14], [-5.83, -3.96, 18.55], [-5.83, -6.21, 19.09], [-5.83, -0.4, 19.25], [-3.88, -3.04, 19.42], [-3.88, -5.3, 19.96], [-5.83, -6.64, 21.36], [-3.88, -0.44, 21.9], [-5.83, -3.08, 22.06], [-3.88, -5.72, 22.23], [-3.88, -7.98, 22.77], [-3.9, -0.89, 24.13], [-3.96, -3.35, 24.92], [-5.81, -5.76, 24.95], [-3.86, -8.36, 25.15], [-5.85, -2.24, 25.57], [-3.86, -3.48, 27.16], [-4.51, -6.13, 28.27], [-5.69, -8.52, 27.6], [-5.69, -2.16, 27.97], [-6.2, -4.91, 28.49], [-0.03, -1.76, 7.42], [-0.02, -4.0, 7.95], [-1.95, -6.45, 8.21], [-2.02, -0.92, 8.25], [-1.96, -3.07, 8.76], [-0.01, -4.31, 10.14], [-0.0, -6.6, 10.55], [-7.74, -0.81, 10.78], [-1.95, -3.46, 11.1], [-1.95, -5.65, 11.56], [-0.0, -7.04, 12.93], [-1.94, -0.85, 13.46], [-0.0, -3.49, 13.63], [-1.94, -6.13, 13.8], [-1.94, -8.38, 14.33], [-1.94, -1.27, 15.74], [-1.94, -3.53, 16.27], [-0.0, -6.17, 16.44], [-0.0, -0.36, 16.61], [-0.0, -2.62, 17.14], [-1.94, -3.96, 18.55], [-1.94, -6.21, 19.09], [-1.94, -0.4, 19.25], [-0.0, -3.04, 19.42], [-0.0, -5.3, 19.96], [-1.94, -6.64, 21.36], [-0.0, -0.44, 21.9], [-1.94, -3.08, 22.06], [-0.0, -5.72, 22.23], [-0.0, -7.98, 22.77], [-0.02, -0.93, 24.15], [-0.02, -3.2, 24.66], [-1.94, -5.79, 24.89], [-0.01, -8.34, 25.13], [-1.98, -2.23, 25.56], [-0.16, -3.53, 26.88], [-0.29, -5.58, 27.55], [-1.79, -8.67, 27.77], [-1.92, -2.59, 27.8], [-1.52, -4.54, 28.93], [-1.97, -10.2, 7.42], [-1.97, -12.44, 7.95], [-3.9, -14.9, 8.21], [-3.96, -9.37, 8.25], [-3.9, -11.51, 8.76], [-1.95, -12.75, 10.14], [-1.95, -15.04, 10.55], [-1.92, -9.25, 10.78], [-3.9, -11.91, 11.1], [-3.89, -14.09, 11.56], [-1.94, -15.48, 12.93], [-3.88, -9.29, 13.46], [-1.94, -11.93, 13.63], [-3.88, -14.57, 13.8], [-3.88, -16.82, 14.33], [-3.88, -9.72, 15.74], [-3.88, -11.97, 16.27], [-1.94, -14.61, 16.44], [-1.94, -8.81, 16.61], [-1.94, -11.06, 17.14], [-3.88, -12.4, 18.55], [-3.88, -14.65, 19.09], [-3.88, -8.85, 19.25], [-1.94, -11.49, 19.42], [-1.94, -13.74, 19.96], [-3.88, -15.08, 21.36], [-1.94, -8.89, 21.9], [-3.88, -11.53, 22.06], [-1.94, -14.17, 22.23], [-1.94, -16.42, 22.77], [-1.89, -9.3, 24.2], [-1.93, -11.46, 24.67], [-3.92, -14.19, 24.84], [-2.01, -0.09, 25.01], [-3.86, -10.65, 25.56], [-1.84, -12.09, 26.91], [-1.61, -14.29, 27.17], [-3.93, -0.04, 27.52], [-3.92, -11.35, 27.98], [-3.74, -13.56, 28.21], [-5.86, -10.2, 7.42], [-5.85, -12.44, 7.95], [-0.01, -14.9, 8.21], [-0.08, -9.37, 8.25], [-0.02, -11.51, 8.76], [-5.84, -12.75, 10.14], [-5.83, -15.04, 10.55], [-5.8, -9.25, 10.78], [-0.01, -11.91, 11.1], [-0.01, -14.09, 11.56], [-5.83, -15.48, 12.93], [-0.0, -9.29, 13.46], [-5.83, -11.93, 13.63], [-0.0, -14.57, 13.8], [-0.0, -16.82, 14.33], [-0.0, -9.72, 15.74], [-0.0, -11.97, 16.27], [-5.83, -14.61, 16.44], [-5.83, -8.81, 16.61], [-5.83, -11.06, 17.14], [-0.0, -12.4, 18.55], [-0.0, -14.65, 19.09], [-0.0, -8.85, 19.25], [-5.83, -11.49, 19.42], [-5.83, -13.74, 19.96], [-0.0, -15.08, 21.36], [-5.83, -8.89, 21.9], [-0.0, -11.53, 22.06], [-5.83, -14.17, 22.23], [-5.83, -16.42, 22.77], [-5.81, -9.27, 24.19], [-5.75, -11.45, 24.63], [-7.76, -14.19, 24.85], [-5.85, -0.09, 24.98], [-7.7, -10.67, 25.63], [-5.75, -12.07, 26.94], [-5.49, -14.34, 27.14], [-0.01, -0.1, 27.72], [-7.74, -11.28, 27.79], [-0.05, -13.46, 28.36], [-6.85, -9.39, 46.34], [-3.36, -9.39, 46.34], [-5.1, -12.21, 46.22], [-3.09, -12.21, 43.73], [-7.1, -6.58, 43.72], [-1.21, -9.39, 43.84], [-7.0, -9.4, 41.15], [-3.19, -9.4, 41.14], [-5.09, -6.58, 41.15], [-3.12, -6.58, 38.51], [-7.07, -12.21, 38.51], [-1.21, -9.4, 38.51], [-7.0, -9.4, 35.87], [-3.19, -9.4, 35.87], [-5.09, -6.58, 35.87], [-2.93, -6.6, 33.49], [-7.06, -6.59, 33.37], [-1.17, -9.36, 33.24], [-7.12, -8.95, 30.43], [-3.15, -9.15, 30.65], [-4.88, -6.55, 30.99], [-6.85, -15.02, 46.34], [-3.36, -15.02, 46.34], [-5.1, -0.95, 46.22], [-3.09, -0.95, 43.73], [-7.1, -12.21, 43.72], [-1.21, -15.02, 43.84], [-7.0, -15.03, 41.15], [-3.19, -15.03, 41.14], [-5.09, -12.21, 41.15], [-3.12, -12.21, 38.51], [-7.07, -0.95, 38.51], [-1.21, -15.03, 38.51], [-7.0, -15.03, 35.87], [-3.19, -15.03, 35.87], [-5.09, -12.21, 35.87], [-3.14, -12.19, 33.12], [-7.13, -12.14, 33.13], [-1.27, -15.03, 33.08], [-7.1, -15.11, 30.36], [-3.31, -15.27, 30.32], [-5.21, -11.71, 30.6], [-6.85, -3.76, 46.34], [-3.36, -3.76, 46.34], [-5.1, -6.58, 46.22], [-3.09, -6.58, 43.73], [-7.1, -0.95, 43.72], [-1.21, -3.76, 43.84], [-7.0, -3.77, 41.15], [-3.19, -3.77, 41.14], [-5.09, -0.95, 41.15], [-3.12, -0.95, 38.51], [-7.07, -6.58, 38.51], [-1.21, -3.77, 38.51], [-7.0, -3.77, 35.87], [-3.19, -3.77, 35.87], [-5.09, -0.95, 35.87], [-3.11, -0.97, 33.26], [-7.15, -0.98, 33.27], [-1.2, -3.8, 33.39], [-7.17, -4.0, 30.72], [-3.15, -3.89, 30.88], [-5.17, -1.35, 30.81]], "relaxed_positions_A": [[-3.91, -1.76, 7.42], [-3.91, -4.0, 7.95], [-5.84, -6.45, 8.21], [-5.91, -0.92, 8.25], [-5.85, -3.07, 8.76], [-3.89, -4.31, 10.14], [-3.89, -6.6, 10.55], [-3.86, -0.81, 10.78], [-5.84, -3.46, 11.1], [-5.83, -5.65, 11.56], [-3.88, -7.04, 12.93], [-5.83, -0.85, 13.46], [-3.88, -3.49, 13.63], [-5.83, -6.13, 13.8], [-5.83, -8.38, 14.33], [-5.83, -1.27, 15.74], [-5.83, -3.53, 16.27], [-3.88, -6.17, 16.44], [-3.88, -0.36, 16.61], [-3.88, -2.62, 17.14], [-5.83, -3.96, 18.55], [-5.83, -6.21, 19.09], [-5.83, -0.4, 19.25], [-3.88, -3.04, 19.42], [-3.88, -5.3, 19.96], [-5.83, -6.64, 21.36], [-3.88, -0.44, 21.9], [-5.83, -3.08, 22.06], [-3.88, -5.72, 22.23], [-3.88, -7.98, 22.77], [-3.9, -0.9, 24.14], [-3.98, -3.35, 25.0], [-5.81, -5.81, 24.96], [-3.86, -8.32, 25.11], [-5.86, -2.24, 25.6], [-3.81, -3.53, 27.17], [-4.53, -6.2, 28.33], [-5.7, -8.6, 27.63], [-5.7, -2.01, 28.08], [-6.27, -5.07, 28.56], [-0.03, -1.76, 7.42], [-0.02, -4.0, 7.95], [-1.95, -6.45, 8.21], [-2.02, -0.92, 8.25], [-1.96, -3.07, 8.76], [-0.01, -4.31, 10.14], [-0.0, -6.6, 10.55], [-7.74, -0.81, 10.78], [-1.95, -3.46, 11.1], [-1.95, -5.65, 11.56], [0.0, -7.04, 12.93], [-1.94, -0.85, 13.46], [0.0, -3.49, 13.63], [-1.94, -6.13, 13.8], [-1.94, -8.38, 14.33], [-1.94, -1.27, 15.74], [-1.94, -3.53, 16.27], [0.0, -6.17, 16.44], [0.0, -0.36, 16.61], [0.0, -2.62, 17.14], [-1.94, -3.96, 18.55], [-1.94, -6.21, 19.09], [-1.94, -0.4, 19.25], [0.0, -3.04, 19.42], [0.0, -5.3, 19.96], [-1.94, -6.64, 21.36], [0.0, -0.44, 21.9], [-1.94, -3.08, 22.06], [0.0, -5.72, 22.23], [0.0, -7.98, 22.77], [-0.02, -0.93, 24.15], [-0.02, -3.17, 24.72], [-1.95, -5.85, 24.85], [0.01, -8.33, 25.08], [-1.97, -2.23, 25.58], [-0.2, -3.59, 26.9], [-0.33, -5.63, 27.6], [-1.82, -8.73, 27.87], [-1.93, -2.63, 27.84], [-1.52, -4.57, 29.0], [-1.97, -10.2, 7.42], [-1.97, -12.44, 7.95], [-3.9, -14.9, 8.21], [-3.96, -9.37, 8.25], [-3.9, -11.51, 8.76], [-1.95, -12.75, 10.14], [-1.95, -15.04, 10.55], [-1.92, -9.25, 10.78], [-3.9, -11.91, 11.1], [-3.89, -14.09, 11.56], [-1.94, -15.48, 12.93], [-3.88, -9.29, 13.46], [-1.94, -11.93, 13.63], [-3.88, -14.57, 13.8], [-3.88, -16.82, 14.33], [-3.88, -9.72, 15.74], [-3.88, -11.97, 16.27], [-1.94, -14.61, 16.44], [-1.94, -8.81, 16.61], [-1.94, -11.06, 17.14], [-3.88, -12.4, 18.55], [-3.88, -14.65, 19.09], [-3.88, -8.85, 19.25], [-1.94, -11.49, 19.42], [-1.94, -13.74, 19.96], [-3.88, -15.08, 21.36], [-1.94, -8.89, 21.9], [-3.88, -11.53, 22.06], [-1.94, -14.17, 22.23], [-1.94, -16.42, 22.77], [-1.89, -9.29, 24.19], [-1.93, -11.45, 24.67], [-3.94, -14.19, 24.87], [-2.01, -0.09, 25.0], [-3.85, -10.66, 25.55], [-1.84, -12.05, 26.9], [-1.66, -14.22, 27.2], [-3.91, -0.03, 27.55], [-3.92, -11.25, 27.95], [-3.71, -13.54, 28.19], [-5.86, -10.2, 7.42], [-5.85, -12.44, 7.95], [-0.01, -14.9, 8.21], [-0.08, -9.37, 8.25], [-0.02, -11.51, 8.76], [-5.84, -12.75, 10.14], [-5.83, -15.04, 10.55], [-5.8, -9.25, 10.78], [-0.01, -11.91, 11.1], [-0.01, -14.09, 11.56], [-5.83, -15.48, 12.93], [0.0, -9.29, 13.46], [-5.83, -11.93, 13.63], [0.0, -14.57, 13.8], [0.0, -16.82, 14.33], [0.0, -9.72, 15.74], [0.0, -11.97, 16.27], [-5.83, -14.61, 16.44], [-5.83, -8.81, 16.61], [-5.83, -11.06, 17.14], [0.0, -12.4, 18.55], [0.0, -14.65, 19.09], [0.0, -8.85, 19.25], [-5.83, -11.49, 19.42], [-5.83, -13.74, 19.96], [0.0, -15.08, 21.36], [-5.83, -8.89, 21.9], [0.0, -11.53, 22.06], [-5.83, -14.17, 22.23], [-5.83, -16.42, 22.77], [-5.82, -9.26, 24.18], [-5.76, -11.45, 24.64], [-7.75, -14.2, 24.87], [-5.83, -0.09, 24.98], [-7.71, -10.66, 25.63], [-5.76, -12.05, 26.93], [-5.51, -14.27, 27.19], [0.01, -0.13, 27.75], [-7.74, -11.23, 27.79], [-0.08, -13.43, 28.39], [-6.84, -9.36, 46.43], [-3.35, -9.36, 46.42], [-5.09, -12.18, 46.3], [-3.09, -12.18, 43.81], [-7.09, -6.55, 43.8], [-1.21, -9.37, 43.93], [-7.0, -9.37, 41.23], [-3.18, -9.37, 41.23], [-5.09, -6.56, 41.23], [-3.11, -6.55, 38.59], [-7.07, -12.19, 38.59], [-1.2, -9.37, 38.59], [-7.0, -9.37, 35.96], [-3.18, -9.37, 35.95], [-5.09, -6.56, 35.96], [-2.91, -6.57, 33.56], [-7.05, -6.56, 33.43], [-1.16, -9.35, 33.33], [-7.09, -8.96, 30.5], [-3.16, -9.2, 30.77], [-4.86, -6.57, 31.05], [-6.84, -14.99, 46.43], [-3.35, -14.99, 46.42], [-5.09, -0.92, 46.3], [-3.09, -0.92, 43.81], [-7.09, -12.18, 43.8], [-1.21, -14.99, 43.93], [-7.0, -15.0, 41.23], [-3.18, -15.0, 41.23], [-5.09, -12.19, 41.23], [-3.11, -12.18, 38.59], [-7.07, -0.93, 38.59], [-1.2, -15.0, 38.59], [-7.0, -15.0, 35.96], [-3.18, -15.0, 35.95], [-5.09, -12.19, 35.96], [-3.15, -12.17, 33.2], [-7.11, -12.13, 33.21], [-1.28, -15.0, 33.16], [-7.15, -15.03, 30.39], [-3.4, -15.15, 30.38], [-5.21, -11.78, 30.61], [-6.84, -3.73, 46.43], [-3.35, -3.74, 46.42], [-5.09, -6.55, 46.3], [-3.09, -6.55, 43.81], [-7.09, -0.92, 43.8], [-1.21, -3.74, 43.93], [-7.0, -3.74, 41.23], [-3.18, -3.74, 41.23], [-5.09, -0.93, 41.23], [-3.11, -0.92, 38.59], [-7.07, -6.56, 38.59], [-1.2, -3.74, 38.59], [-7.0, -3.74, 35.96], [-3.18, -3.74, 35.95], [-5.09, -0.93, 35.96], [-3.11, -0.94, 33.33], [-7.16, -0.95, 33.33], [-1.19, -3.76, 33.45], [-7.15, -4.02, 30.75], [-3.14, -3.88, 30.91], [-5.18, -1.3, 30.86]], "largest_force_eV_per_A": 0.043}, "notes_on_the_results": {"warnings": ["The comparison with measurements had no search of the whole zone, and took every spin–orbit shift from r²SCAN, so it doesn't test how the edges of Bi₂O₂Se are found here."]}, "run_times": ["structure search with the learned potential PET-MAD and D3 (223 atoms): 435 s on 16 vCPUs (AMD EPYC).", "r²SCAN+rVV10 potentials and edges of a bulk crystal in our DFT code, 2 runs (3 to 5 atoms): 5 s each on 16 vCPUs (AMD EPYC).", "HSE06 band edges of a bulk crystal in our DFT code, 2 runs (3 to 5 atoms): 6 to 11 s each on 16 vCPUs (AMD EPYC).", "r²SCAN+rVV10 relaxation of a slab in our DFT code, 3 runs (63 to 223 atoms): 53 to 948 s each on 16 vCPUs (Intel Xeon).", "r²SCAN+rVV10 single point of a slab in our DFT code (223 atoms): 430 s on 60 vCPUs (AMD EPYC).", "r²SCAN+rVV10 single point of a slab in our DFT code, 2 runs (63 to 160 atoms): 207 to 509 s each on 16 vCPUs (Intel Xeon).", "HSE06 band edges of Bi₂O₂Se, at listed points and over the zone, in our DFT code (5 atoms): 14 s on 16 vCPUs (AMD EPYC).", "HSE06 band edges of Bi₂O₂Se over the zone, without and with spin–orbit coupling, each started from r²SCAN, in our DFT code (5 atoms): 34 s on 16 vCPUs (Intel Xeon).", "HSE06 band edges of K₂Se, at listed points and over the zone, in our DFT code (3 atoms): 12 s on 16 vCPUs (Intel Xeon)."]}